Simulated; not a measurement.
{"material": "Pnma SrGd₂O₄(101) on P2₁/c GeS₂(001)", "family": "junctions of semiconductors and insulators", "design": {"substrate": "GeS2", "film": "SrGd2O4", "fit": 1}, "method": "One abrupt interface between two stoichiometric slabs in vacuum, at 0 K, with the film strained to the substrate. Indices are on the axes of each space group's standard setting. Each crystal was relaxed beforehand in r²SCAN+rVV10 in VASP. The learned potential PET-MAD ranked its faces and endings, and with D3 chose the arrangement, and but for magnetic metals and some other magnets set the film's thinning and inner displacements and each slab's far face, which DFT holds as they are. r²SCAN+rVV10 in our DFT code (PAW, 480 eV, dipole correction) relaxed up to 6 Å on each side of the interface, and the same atoms of each slab alone, for up to three pairs of endings. The values are those of the pair with the highest work of separation less the cost of its two cuts, which is the potential's less what the bare slabs gain in DFT. Band edges are those of the unstrained bulk crystals in HSE06, plus any spin–orbit shift from r²SCAN in VASP, lined up by the atoms' potentials in each slab's middle, and followed to the interface along any field there.", "check_against_measurements": {"summary": "The valence offsets were compared with published measurements on 103 pairs, whatever face was measured, and the conduction offsets on 40, many of them derived from measured gaps. They were 0.91 and 0.93 eV off (root mean square). Half of the valence offsets were within 0.38 eV, but 19 missed by over 1 eV, and the worst by 3.9 eV. Sorted afterwards, those with a face that is said to be made neutral by a partly filled plane, or with a warning of a field, did no better than predicting no change, and those with a gap of over 6 eV were about 1.2 eV off. The work and the dipole are unchecked. About a fifth of the library was added after this comparison: most of its magnets, ordered alloys and semimetals, every crystal of over 24 atoms, and those with Pr, Nd or a noble gas.", "properties": {"valence offset": {"bar": "missed, with a mean error in a change of 0.92 eV, against a bar of 0.35 and 1.76 for predicting no change", "least_change_taken_as_resolved": "0.95 eV"}, "conduction offset": {"bar": "missed, with a mean error in a change of 0.70 eV, against a bar of 0.35 and 1.42 for predicting no change", "least_change_taken_as_resolved": "0.95 eV"}}}, "known_limit": "Where our DFT code holds a lanthanide's 4f shell in the core, it uses pslibrary's PAW files with an added f projector. That projector was set by agreement with VASP, so a repeat in VASP isn't wholly independent.", "warnings": ["The 4f electrons of Gd are held in the core, as for a trivalent atom, by pslibrary's PAW files with an added f projector that was set by agreement with VASP.", "Only those faces of GeS₂ that have small cells were tried, so it may have one of lower energy.", "Only those faces of SrGd₂O₄ that have small cells were tried, so it may have one of lower energy.", "Nothing tests how far the two crystals would react in time, or whether this interface could be grown. Other faces, endings or oxygen contents can give very different values."], "caution": "Some of these results are doubtful; see the notes after them.", "substrate": {"formula": "GeS2", "space_group": "P2_1/c", "lattice_lengths_A": [6.717, 16.117, 11.461], "face": "(001)", "cells_in_the_ending": 1, "outer_planes_before_relaxing": "S₅, S at 0.5 Å, Ge₄S₂ at 1.3 Å, Ge₄S₂ at 2.2 Å", "on_the_relaxed_bare_face": "each element's outermost atom lies at a depth of 0.0 Å for S and 1.3 Å for Ge", "hse06_gap_eV": 3.46, "r2scan_rvv10_gap_without_spin_orbit_coupling_eV": 2.72, "spin_orbit_coupling_included": true, "bare_ionisation_energy_eV": 7.13, "bare_electron_affinity_eV": 3.67}, "film": {"formula": "SrGd2O4", "space_group": "Pnma", "lattice_lengths_A": [10.054, 3.45, 11.98], "face": "(101)", "cells_in_the_ending": 1, "outer_planes_before_relaxing": "O₂, Gd at 0.5 Å, Sr at 1.0 Å, O at 1.4 Å (the cut goes through a plane of Gd₂O₃, and leaves it partly filled, with GdO₂)", "on_the_relaxed_bare_face": "each element's outermost atom lies at a depth of 0.0 Å for O, 0.5 Å for Gd and 0.8 Å for Sr", "note": "The lattice lengths are the unstrained crystal's, and the bare levels the strained film's.", "hse06_gap_eV": 5.09, "r2scan_rvv10_gap_without_spin_orbit_coupling_eV": 4.07, "spin_orbit_coupling_included": true, "bare_ionisation_energy_eV": 6.26, "bare_electron_affinity_eV": 1.17}, "fit": "2 cells of SrGd₂O₄(101) on 1 of GeS₂(001), with [010] along [100], in 108.3 Å² and 264 atoms; the film is strained by +3.0% and −2.7% in the plane and +0.3% along its normal", "values": {"valence_offset_eV": 0.08, "conduction_offset_eV": 1.71, "work_of_separation_J_per_m2": 0.45, "shortest_distance_across_A": 1.85, "interface_dipole_eV": -0.78, "alignment": "between types I and II, as the two valence edges are nearly level"}, "standard_errors": {}, "definitions": {"valence_offset_eV": "The film's valence edge less the substrate's.", "conduction_offset_eV": "The film's conduction edge less the substrate's.", "work_of_separation_J_per_m2": "The energy to part the interface into two relaxed slabs, with the film still strained.", "shortest_distance_across_A": "The shortest distance between an atom of the substrate and one of the film.", "interface_dipole_eV": "How far joining raises the film's levels against the substrate's, from where a common vacuum level puts them."}, "search": ["the learned potential PET-MAD, with D3's dispersion, relaxed 32 placings, and has a work of separation of 0.55 J/m² for this one", "GeS₂ ends, before relaxing and in one cell of its face, in S₅, S at 0.5 Å, Ge₄S₂ at 1.3 Å, Ge₄S₂ at 2.2 Å", "SrGd₂O₄ ends, before relaxing and in one cell of its face, in O₂, Gd at 0.5 Å, Sr at 1.0 Å, O at 1.4 Å (the cut goes through a plane of Gd₂O₃, and leaves it partly filled, with GdO₂)", "the potential has no spin, and was given Y in place of Gd"], "other_endings": [], "bonding": "shortest distance across 1.85 Å (O–Ge, the film's atom first); contacts within 1.17 times their covalent radii and 0.7 Å of both atoms' shortest: O–Ge 0.9 per nm² at 1.85 Å, Gd–S 3.7 per nm² at 2.86–3.37 Å, Sr–S 2.8 per nm² at 3.13–3.40 Å", "structure": {"cell_A": [[6.717, 0.0, 0.0], [0.0, 16.117, 0.0], [0.0, 0.0, 60.48]], "symbols": "S S S S S S S Ge S Ge Ge Ge Ge Ge Ge S Ge S S S S S S S S S S S S S S Ge S Ge Ge Ge Ge Ge Ge S Ge S S S S S S S S S S S S S S Ge S Ge Ge Ge Ge Ge Ge S Ge S S S S S S S S S S S S S S Ge S Ge Ge Ge Ge Ge Ge S Ge S S S S S S S O O Gd Sr O Gd O O Gd O O O Sr Gd Gd Sr O O O Gd O O Gd O Sr O Gd O O Gd O Sr O Gd O O Gd O O O Sr Gd Gd Sr O O O Gd O O Gd O Sr O Gd O O Gd O Sr O Gd O O Gd O O O Sr Gd Gd Sr O O O Gd O O Gd O Sr Gd O O O O Gd Sr O Gd O O Gd O O O Sr Gd Gd Sr O O O Gd O O Gd O Sr O Gd O O Gd O Sr O Gd O O Gd O O O Sr Gd Gd Sr O O O Gd O O Gd O Sr O Gd O O Gd O Sr O Gd O O Gd O O O Sr Gd Gd Sr O O O Gd O O Gd O Sr Gd O O", "substrate_atoms": 96, "positions_from_the_learned_potential_A": [[4.19, 5.24, 7.64], [0.81, 5.28, 7.65], [2.17, 1.76, 7.79], [5.54, 8.61, 7.92], [1.5, 14.32, 8.0], [4.84, 12.15, 8.07], [4.79, 15.66, 8.91], [2.59, 16.02, 8.95], [1.43, 10.85, 8.98], [2.5, 5.55, 9.05], [5.95, 10.47, 9.05], [5.85, 4.9, 9.06], [1.46, 12.94, 9.73], [1.34, 2.41, 9.77], [4.8, 13.6, 9.75], [5.87, 2.81, 9.83], [4.72, 7.97, 9.9], [2.52, 7.59, 9.94], [2.47, 4.09, 10.71], [5.81, 6.24, 10.83], [1.76, 0.55, 10.92], [5.15, 9.83, 11.04], [6.5, 13.31, 11.14], [3.11, 13.29, 11.16], [4.13, 2.71, 13.43], [0.73, 2.72, 13.45], [2.06, 6.24, 13.53], [5.47, 15.53, 13.71], [1.42, 9.82, 13.73], [4.75, 11.99, 13.88], [4.7, 8.47, 14.62], [2.5, 8.1, 14.67], [1.36, 13.26, 14.77], [2.43, 2.44, 14.84], [5.88, 13.65, 14.85], [5.77, 3.1, 14.87], [1.38, 11.16, 15.49], [1.26, 5.59, 15.51], [4.72, 10.5, 15.52], [5.79, 5.2, 15.59], [4.64, 0.04, 15.69], [2.45, 0.41, 15.74], [2.4, 3.93, 16.48], [5.72, 1.76, 16.63], [1.68, 7.47, 16.65], [5.08, 14.3, 16.83], [6.42, 10.77, 16.91], [3.02, 10.77, 16.93], [4.04, 5.35, 19.16], [0.64, 5.34, 19.18], [1.98, 1.82, 19.26], [5.38, 8.65, 19.44], [1.33, 14.36, 19.46], [4.66, 12.19, 19.61], [4.61, 15.71, 20.35], [2.42, 16.08, 20.4], [1.27, 10.92, 20.5], [2.34, 5.62, 20.57], [5.8, 10.52, 20.58], [5.68, 4.96, 20.6], [1.29, 13.01, 21.22], [1.18, 2.46, 21.24], [4.63, 13.68, 21.25], [5.7, 2.86, 21.32], [4.56, 8.02, 21.42], [2.36, 7.65, 21.47], [2.31, 4.13, 22.21], [5.64, 6.3, 22.36], [1.59, 0.59, 22.38], [5.0, 9.88, 22.56], [6.33, 13.4, 22.64], [2.93, 13.41, 22.66], [3.69, 2.19, 24.65], [0.21, 2.03, 24.75], [1.98, 6.58, 24.85], [5.18, 15.33, 26.33], [1.38, 10.16, 26.03], [4.74, 11.68, 26.35], [4.43, 8.21, 27.06], [2.28, 8.15, 26.39], [0.95, 13.22, 27.95], [1.99, 2.02, 26.05], [5.48, 13.51, 27.41], [5.3, 2.84, 26.01], [1.18, 11.03, 28.1], [0.9, 5.42, 26.47], [4.57, 10.22, 28.0], [5.46, 5.09, 26.08], [3.88, 0.06, 28.23], [1.84, 0.2, 27.29], [1.9, 3.72, 27.5], [4.97, 2.12, 28.08], [1.16, 7.08, 27.99], [4.16, 13.96, 29.13], [6.31, 10.13, 29.41], [2.9, 10.49, 29.45], [6.69, 15.39, 52.84], [0.03, 2.97, 52.59], [5.01, 13.97, 52.42], [5.04, 1.21, 52.29], [6.69, 12.53, 51.73], [6.65, 4.45, 51.25], [6.67, 6.73, 50.96], [5.0, 14.54, 50.36], [4.99, 8.08, 50.4], [6.67, 1.32, 50.05], [6.67, 9.57, 49.91], [4.97, 4.27, 49.85], [5.0, 11.84, 50.03], [6.68, 15.23, 49.23], [4.99, 2.15, 48.76], [6.67, 5.59, 48.2], [6.67, 13.19, 48.13], [4.99, 7.63, 48.28], [4.99, 0.07, 47.82], [6.67, 9.23, 47.6], [6.67, 2.84, 47.47], [4.99, 10.59, 47.25], [4.99, 12.79, 46.66], [4.99, 5.1, 46.42], [6.67, 0.34, 46.0], [6.67, 8.3, 45.48], [6.67, 3.75, 45.47], [6.67, 12.19, 45.2], [4.99, 14.55, 45.18], [4.99, 6.87, 44.92], [4.99, 2.32, 44.91], [4.99, 10.28, 44.38], [6.67, 5.52, 43.96], [6.67, 13.95, 43.73], [6.67, 0.03, 43.13], [4.99, 7.98, 42.93], [4.99, 1.47, 42.79], [6.67, 10.67, 42.49], [6.67, 2.95, 42.16], [4.99, 13.6, 42.16], [4.99, 5.0, 42.08], [6.67, 8.49, 41.59], [4.99, 11.59, 41.07], [6.67, 15.08, 40.58], [6.67, 6.48, 40.5], [4.99, 1.01, 40.5], [4.99, 9.41, 40.17], [6.67, 2.5, 39.87], [6.67, 12.1, 39.73], [4.99, 3.93, 39.52], [4.99, 6.13, 38.93], [4.99, 14.56, 38.69], [6.67, 9.8, 38.27], [6.67, 1.64, 37.75], [6.67, 13.21, 37.74], [6.67, 5.53, 37.48], [4.99, 7.89, 37.46], [4.99, 0.21, 37.19], [4.99, 11.78, 37.18], [4.99, 3.62, 36.66], [6.67, 14.98, 36.24], [6.67, 7.29, 36.0], [6.67, 9.51, 35.42], [5.0, 1.24, 35.24], [4.99, 10.91, 35.06], [6.68, 3.89, 34.8], [6.69, 12.42, 34.41], [4.98, 6.9, 34.55], [5.01, 14.47, 34.41], [6.68, 1.74, 33.88], [4.96, 4.86, 33.48], [6.63, 8.34, 32.76], [0.01, 15.76, 32.98], [4.98, 10.55, 32.77], [5.0, 2.59, 32.49], [6.68, 12.02, 32.24], [6.61, 5.57, 32.36], [5.03, 13.46, 32.04], [5.09, 15.61, 31.35], [4.89, 7.65, 31.06], [6.66, 2.96, 30.47], [6.56, 6.27, 30.35], [3.45, 0.49, 29.99], [4.95, 4.87, 29.88], [3.34, 15.39, 52.84], [3.39, 2.97, 52.59], [1.65, 13.97, 52.42], [1.69, 1.21, 52.29], [3.33, 12.53, 51.73], [3.29, 4.45, 51.25], [3.31, 6.73, 50.96], [1.64, 14.54, 50.36], [1.63, 8.08, 50.4], [3.31, 1.32, 50.05], [3.31, 9.57, 49.91], [1.61, 4.27, 49.85], [1.65, 11.84, 50.03], [3.32, 15.23, 49.23], [1.63, 2.15, 48.76], [3.31, 5.59, 48.2], [3.31, 13.19, 48.13], [1.63, 7.63, 48.28], [1.63, 0.07, 47.82], [3.31, 9.23, 47.6], [3.31, 2.84, 47.47], [1.63, 10.59, 47.25], [1.63, 12.79, 46.66], [1.63, 5.1, 46.42], [3.31, 0.34, 46.0], [3.31, 8.3, 45.48], [3.31, 3.75, 45.47], [3.31, 12.19, 45.2], [1.63, 14.55, 45.18], [1.63, 6.87, 44.92], [1.63, 2.32, 44.91], [1.63, 10.28, 44.38], [3.31, 5.52, 43.96], [3.31, 13.95, 43.73], [3.31, 0.03, 43.13], [1.63, 7.98, 42.93], [1.63, 1.47, 42.79], [3.31, 10.67, 42.49], [3.31, 2.95, 42.16], [1.63, 13.6, 42.16], [1.63, 5.0, 42.08], [3.31, 8.49, 41.59], [1.63, 11.59, 41.07], [3.31, 15.08, 40.58], [3.31, 6.48, 40.5], [1.63, 1.01, 40.5], [1.63, 9.41, 40.17], [3.31, 2.5, 39.87], [3.31, 12.1, 39.73], [1.63, 3.93, 39.52], [1.63, 6.13, 38.93], [1.63, 14.56, 38.69], [3.31, 9.8, 38.27], [3.31, 1.64, 37.75], [3.31, 13.21, 37.74], [3.31, 5.53, 37.48], [1.63, 7.89, 37.46], [1.63, 0.21, 37.19], [1.63, 11.78, 37.18], [1.63, 3.62, 36.66], [3.31, 14.98, 36.24], [3.31, 7.29, 36.0], [3.31, 9.52, 35.43], [1.64, 1.23, 35.24], [1.63, 10.91, 35.06], [3.29, 3.91, 34.82], [3.3, 12.43, 34.4], [1.64, 6.88, 34.54], [1.64, 14.49, 34.39], [3.32, 1.76, 33.9], [1.62, 4.88, 33.4], [3.28, 8.43, 32.73], [3.34, 15.86, 32.84], [1.64, 10.56, 32.77], [1.64, 2.56, 32.47], [3.32, 12.07, 32.21], [3.32, 5.36, 32.21], [1.63, 13.47, 31.81], [1.67, 15.67, 31.28], [1.6, 7.6, 31.17], [3.33, 3.15, 30.58], [3.22, 6.33, 30.26], [6.72, 0.44, 30.35], [1.55, 4.79, 30.08]], "relaxed_positions_A": [[4.19, 5.24, 7.64], [0.81, 5.28, 7.65], [2.17, 1.76, 7.79], [5.54, 8.61, 7.92], [1.5, 14.32, 8.0], [4.84, 12.15, 8.07], [4.79, 15.66, 8.91], [2.59, 16.02, 8.95], [1.43, 10.85, 8.98], [2.5, 5.55, 9.05], [5.95, 10.47, 9.05], [5.85, 4.9, 9.06], [1.46, 12.94, 9.73], [1.34, 2.41, 9.77], [4.8, 13.6, 9.75], [5.87, 2.81, 9.83], [4.72, 7.97, 9.9], [2.52, 7.59, 9.94], [2.47, 4.09, 10.71], [5.81, 6.24, 10.83], [1.76, 0.55, 10.92], [5.15, 9.83, 11.04], [6.5, 13.31, 11.14], [3.11, 13.29, 11.16], [4.13, 2.71, 13.43], [0.73, 2.72, 13.45], [2.06, 6.24, 13.53], [5.47, 15.53, 13.71], [1.42, 9.82, 13.73], [4.75, 11.99, 13.88], [4.7, 8.47, 14.62], [2.5, 8.1, 14.67], [1.36, 13.26, 14.77], [2.43, 2.44, 14.84], [5.88, 13.65, 14.85], [5.77, 3.1, 14.87], [1.38, 11.16, 15.49], [1.26, 5.59, 15.51], [4.72, 10.5, 15.52], [5.79, 5.2, 15.59], [4.64, 0.04, 15.69], [2.45, 0.41, 15.74], [2.4, 3.93, 16.48], [5.72, 1.76, 16.63], [1.68, 7.47, 16.65], [5.08, 14.3, 16.83], [6.42, 10.77, 16.91], [3.02, 10.77, 16.93], [4.04, 5.35, 19.16], [0.64, 5.34, 19.18], [1.98, 1.82, 19.26], [5.38, 8.65, 19.44], [1.33, 14.36, 19.46], [4.66, 12.19, 19.61], [4.61, 15.71, 20.35], [2.42, 16.08, 20.4], [1.27, 10.92, 20.5], [2.34, 5.62, 20.57], [5.8, 10.52, 20.58], [5.68, 4.96, 20.6], [1.29, 13.01, 21.22], [1.18, 2.46, 21.24], [4.63, 13.68, 21.25], [5.7, 2.86, 21.32], [4.56, 8.02, 21.42], [2.36, 7.65, 21.47], [2.31, 4.13, 22.21], [5.64, 6.3, 22.36], [1.59, 0.59, 22.38], [5.0, 9.88, 22.56], [6.33, 13.4, 22.64], [2.93, 13.41, 22.66], [3.73, 2.19, 24.63], [0.26, 2.02, 24.73], [2.0, 6.5, 24.84], [5.2, 15.31, 26.2], [1.36, 10.11, 25.94], [4.71, 11.69, 26.29], [4.44, 8.22, 26.91], [2.28, 8.12, 26.33], [0.97, 13.16, 27.85], [2.02, 2.02, 26.04], [5.5, 13.53, 27.34], [5.34, 2.8, 26.02], [1.17, 10.97, 28.01], [0.96, 5.36, 26.51], [4.57, 10.21, 27.9], [5.53, 5.04, 26.07], [3.9, 0.06, 28.22], [1.9, 0.15, 27.2], [1.95, 3.67, 27.54], [5.06, 2.07, 28.09], [1.22, 7.07, 27.97], [4.23, 14.02, 29.08], [6.3, 10.06, 29.31], [2.88, 10.42, 29.36], [6.69, 15.39, 52.95], [0.02, 2.97, 52.7], [5.01, 13.97, 52.53], [5.04, 1.2, 52.4], [6.68, 12.53, 51.84], [6.65, 4.45, 51.36], [6.67, 6.72, 51.07], [5.0, 14.54, 50.47], [4.99, 8.08, 50.51], [6.66, 1.32, 50.16], [6.66, 9.56, 50.02], [4.97, 4.26, 49.96], [5.0, 11.83, 50.14], [6.67, 15.23, 49.34], [4.98, 2.15, 48.86], [6.66, 5.59, 48.31], [6.67, 13.19, 48.24], [4.98, 7.63, 48.38], [4.99, 0.06, 47.93], [6.67, 9.22, 47.71], [6.66, 2.84, 47.58], [4.99, 10.58, 47.36], [4.99, 12.78, 46.77], [4.98, 5.1, 46.53], [6.66, 0.34, 46.11], [6.66, 8.3, 45.59], [6.67, 3.75, 45.58], [6.67, 12.18, 45.31], [4.99, 14.55, 45.29], [4.98, 6.87, 45.03], [4.99, 2.32, 45.02], [4.99, 10.28, 44.49], [6.66, 5.52, 44.07], [6.67, 13.95, 43.84], [6.66, 0.03, 43.24], [4.98, 7.98, 43.04], [4.99, 1.47, 42.9], [6.66, 10.67, 42.6], [6.67, 2.95, 42.27], [4.98, 13.59, 42.27], [4.99, 5.0, 42.19], [6.66, 8.49, 41.7], [4.99, 11.59, 41.18], [6.66, 15.08, 40.69], [6.67, 6.48, 40.61], [4.99, 1.0, 40.61], [4.99, 9.41, 40.28], [6.67, 2.49, 39.98], [6.66, 12.1, 39.83], [4.99, 3.92, 39.63], [4.99, 6.12, 39.04], [4.98, 14.55, 38.8], [6.66, 9.79, 38.38], [6.66, 1.64, 37.86], [6.67, 13.2, 37.85], [6.67, 5.52, 37.59], [4.99, 7.89, 37.57], [4.98, 0.21, 37.3], [4.99, 11.77, 37.29], [4.99, 3.62, 36.77], [6.66, 14.98, 36.34], [6.67, 7.29, 36.11], [6.66, 9.52, 35.5], [4.99, 1.24, 35.3], [4.98, 10.94, 35.15], [6.66, 3.93, 34.9], [6.69, 12.47, 34.45], [4.98, 6.94, 34.56], [5.0, 14.51, 34.49], [6.67, 1.77, 33.95], [4.95, 4.9, 33.54], [6.61, 8.45, 32.88], [0.01, 15.77, 33.03], [4.98, 10.55, 32.83], [4.98, 2.57, 32.5], [6.68, 12.06, 32.28], [6.6, 5.28, 32.23], [5.02, 13.51, 32.06], [5.08, 15.68, 31.41], [4.89, 7.67, 31.18], [6.65, 3.06, 30.6], [6.54, 6.34, 30.36], [3.44, 0.51, 29.96], [4.91, 4.92, 29.82], [3.33, 15.39, 52.95], [3.38, 2.97, 52.7], [1.65, 13.97, 52.53], [1.68, 1.2, 52.4], [3.32, 12.53, 51.84], [3.29, 4.45, 51.36], [3.31, 6.72, 51.07], [1.64, 14.54, 50.47], [1.63, 8.08, 50.51], [3.3, 1.32, 50.16], [3.31, 9.56, 50.02], [1.61, 4.26, 49.96], [1.64, 11.83, 50.14], [3.32, 15.23, 49.34], [1.63, 2.15, 48.86], [3.3, 5.59, 48.31], [3.31, 13.19, 48.24], [1.63, 7.63, 48.38], [1.63, 0.06, 47.93], [3.31, 9.22, 47.71], [3.3, 2.84, 47.58], [1.63, 10.58, 47.36], [1.63, 12.78, 46.77], [1.63, 5.1, 46.53], [3.31, 0.34, 46.11], [3.3, 8.3, 45.59], [3.31, 3.75, 45.58], [3.31, 12.18, 45.31], [1.63, 14.55, 45.29], [1.63, 6.87, 45.03], [1.63, 2.32, 45.02], [1.63, 10.28, 44.49], [3.31, 5.52, 44.07], [3.31, 13.95, 43.84], [3.31, 0.03, 43.24], [1.63, 7.98, 43.04], [1.63, 1.47, 42.9], [3.31, 10.67, 42.6], [3.31, 2.95, 42.27], [1.63, 13.59, 42.27], [1.63, 5.0, 42.19], [3.31, 8.49, 41.7], [1.63, 11.59, 41.18], [3.31, 15.08, 40.69], [3.31, 6.48, 40.61], [1.63, 1.0, 40.61], [1.63, 9.41, 40.28], [3.31, 2.49, 39.98], [3.31, 12.1, 39.83], [1.63, 3.92, 39.63], [1.63, 6.12, 39.04], [1.63, 14.55, 38.8], [3.31, 9.79, 38.38], [3.3, 1.64, 37.86], [3.31, 13.2, 37.85], [3.31, 5.52, 37.59], [1.63, 7.89, 37.57], [1.63, 0.21, 37.3], [1.63, 11.77, 37.29], [1.63, 3.62, 36.77], [3.31, 14.98, 36.34], [3.31, 7.29, 36.11], [3.31, 9.52, 35.52], [1.63, 1.24, 35.31], [1.63, 10.93, 35.16], [3.28, 3.94, 34.91], [3.3, 12.48, 34.43], [1.62, 6.93, 34.56], [1.64, 14.53, 34.48], [3.31, 1.78, 33.96], [1.61, 4.91, 33.48], [3.26, 8.44, 32.86], [3.32, 15.87, 32.92], [1.64, 10.54, 32.84], [1.64, 2.57, 32.49], [3.32, 12.08, 32.26], [3.3, 5.29, 32.18], [1.63, 13.51, 31.8], [1.66, 15.72, 31.33], [1.56, 7.6, 31.29], [3.32, 3.18, 30.61], [3.21, 6.38, 30.26], [6.7, 0.55, 30.38], [1.55, 4.83, 29.95]], "largest_force_eV_per_A": 0.075}, "notes_on_the_results": {"warnings": ["In the slab of SrGd₂O₄, the elements' potentials have shifted from the bulk's by amounts that differ by 0.29 eV, and their mean places its edges.", "SrGd₂O₄'s bare levels, and so the dipole, are those of its partly filled plane, and may be far from a real surface's. So may the line-up, where the crystals hardly bond.", "The joined cell has rearranged, moving an atom of S in GeS₂ by 1.6 Å and an atom of O in SrGd₂O₄ by 1.9 Å, and another search could end elsewhere.", "Alone, the slab of SrGd₂O₄ has rearranged, moving an atom of O by 1.9 Å, much as in the joined cell. Its bare levels are that slab's, and the work is measured against it."]}, "run_times": ["structure search with the learned potential PET-MAD and D3 (264 atoms): 1,308 s on 16 vCPUs (AMD EPYC).", "r²SCAN+rVV10 potentials and edges of a bulk crystal in our DFT code (48 atoms): 17 s on 16 vCPUs (AMD EPYC).", "HSE06 band edges of a bulk crystal in our DFT code (48 atoms): 70 s on 60 vCPUs (Intel Xeon).", "r²SCAN+rVV10 potentials and edges of a bulk crystal in our DFT code (28 atoms): 7 s on 16 vCPUs (AMD EPYC).", "HSE06 band edges of a bulk crystal in our DFT code (28 atoms): 85 s on 60 vCPUs (AMD EPYC).", "r²SCAN+rVV10 relaxation of a slab in our DFT code, 3 runs (264 atoms): 7,907 to 15,075 s each on 60 vCPUs (Intel Xeon).", "r²SCAN+rVV10 single point of a slab in our DFT code (264 atoms): 2,755 s on 60 vCPUs (Intel Xeon).", "r²SCAN+rVV10 relaxation of a slab in our DFT code (96 atoms): 112 s on 16 vCPUs (Intel Xeon).", "r²SCAN+rVV10 single point of a slab in our DFT code (96 atoms): 73 s on 16 vCPUs (Intel Xeon).", "r²SCAN+rVV10 relaxation of a slab in our DFT code (168 atoms): 3,947 s on 16 vCPUs (Intel Xeon).", "r²SCAN+rVV10 single point of a slab in our DFT code (168 atoms): 1,120 s on 16 vCPUs (Intel Xeon)."]}